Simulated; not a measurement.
{"reaction": "MoO2Br2 + CO → MoOBr2 + CO2", "what": "Abstraction in the gas: CO takes O from Mo.", "about": "One reaction of two uncharged molecules in the gas. The first is a precursor for atomic layer or chemical vapour deposition, a fragment of one or the product of its earlier exchanges, and the other a co-reactant, etchant, by-product or radical that it may meet. Such reactions run where doses overlap, and are only analogues of those on a surface. The reaction was listed by rule, so the same pair may react faster in another way, and its molecules may never have been made. Each is taken as a monomer, though some, such as BH3 and many of Al's, dimerise. Formulas show which atoms are joined, and no multiple bonds.", "method": {"program": "PySCF 2.15.1, in Gaussian basis sets with density fitting. Elements beyond Kr have scalar-relativistic core potentials, and lighter ones no relativity.", "search": "The learned potential OrbMol-v2 searched each molecule's shapes, conformers and spins. It sought the path from random guesses with the bonds half made, and by drawing the free molecules together, and followed each saddle down on both sides. Isomers of one complex are taken to interconvert freely.", "structures": "The lowest few forms of each molecule and the lowest path's saddles were relaxed in ωB97X-D3(BJ), in def2-TZVP with def2-SVP on C and H. So were that path's intermediates, and the reactants' complex and the deepest one where the potential binds them by over 34 kJ/mol, in one whole spin. That functional also gave the harmonic vibrations (by finite differences), the dipoles, the Mayer bond orders and the Hirshfeld charges, whose free atoms are spherical, spin-restricted Hartree–Fock ones.", "energies": "Single points on those structures in def2-TZVPD, with no counterpoise correction. ωB97M-V is the main method, and each molecule has the spin that is lowest in it. Open shells are unrestricted, and so is a singlet saddle, pair's complex or molecule with a partly filled d shell, where ωB97X-D3(BJ) finds that lower. Those states were tested for stability only in that functional, from which the others start. The d⁰ molecules of Cr, Ru and Os were tested too, unless a doubt says otherwise, but are taken as open shells only where all four functionals prefer that by 8 kJ/mol or more, since exact exchange favours it. Other singlet molecules are restricted and untested. r²SCAN has no exact exchange, and usually puts barriers too low. Spin–orbit coupling is left out, but for the levels of free O, OH and halogen atoms, which are from separate first-order PBE0 runs in our DFT code.", "CCSD(T)": "On restricted Hartree–Fock orbitals with a frozen core, in def2-TZVPP, plus MP2's change on going to def2-QZVPP. It isn't extrapolated to a complete basis. Transition metals' outer s and p shells, and the d shells of Ga to Br and In to I, are correlated in these valence bases with no counterpoise correction, which overbinds their saddles and complexes (by up to 26 kJ/mol, or 39%, in a few tests in MP2).", "thermal_terms": "Ideal gases at 1 bar, of rigid rotors with unscaled harmonic vibrations, each in one conformer. The entropy of modes under about 100 cm⁻¹ is damped by Grimme's formula. All the methods share these terms.", "rates": "Transition-state theory from the free reactants over each saddle, with Eckart's tunnelling. That is in series with their meeting, as hard spheres 5 Å across, and with the products' parting, by detailed balance with such a meeting (or for a single product, with its falling apart at kT/h). They're forward rates, in the limit of high pressure, with any complex in a steady state. An error of 10 kJ/mol changes one eightfold at 300 °C. The shared entropies' error can be tenfold too, and isn't in the spread."}, "known_errors": ["Against measurements on small molecules, ωB97M-V missed three of our five marks. Its reaction enthalpies are off by 7 kJ/mol on average (8%) in 27 cases with no transition metal, which passed, and by 20 (24%) in 14 with one, which missed. Its 16 rates of abstraction are off threefold on average, which passed. Its 12 other rates are off twentyfold, and their changes between like cases by 106%, which missed. The worst are its only two of transition metals: Ti(NMe2)4 with NH3 is ten million times too slow, for no known reason, and Fe(CO)4 with H2, which changes spin, 20,000 times too fast. Its 20 activation energies are off by 7 kJ/mol (42%), which missed. In that order CCSD(T), which lacks that Ti case, is off by 6%, 16%, elevenfold, eightfold and 21%. Four more cases have no calculated rate. Nearly all the rates are of silanes and germanes, and none is of Mo, W, Ru, Rh or Ir, nor of an exchange between centres, a silylation, an addition to an oxo or a transfer of O.", "In 47 random cases with a rate, most of them small, a separate search from other random starts gave one over ten times higher in 1 (2%), by 300,000 times, and over ten times lower in 2.", "DFT refines only the potential's lowest saddle for a stage, unless that fails. "], "molecules": {"MoO2Br2": {"spin": "singlet", "reacting_bonds": ["Mo–O 1.66 Å, order 2.00"], "charges_e": ["Mo +0.83"], "dipole_D": 1.25, "symmetry_number": 2}, "CO": {"spin": "singlet", "dipole_D": 0.09, "symmetry_number": 1}, "MoOBr2": {"spin": "triplet", "other_spins_over_it_kJ_mol": {"singlet, as one determinant that mixes spins (⟨S²⟩ is 0.90 in ωB97M-V), so the pure spin's gap can be twice this": {"ωB97M-V": 28.1, "PW6B95-D3(BJ)": 25.6, "PBE0-D3(BJ)": 28.4, "r²SCAN-D4": 24.3}}, "charges_e": ["Mo +0.67"], "dipole_D": 0.15, "symmetry_number": 2}, "CO2": {"spin": "singlet", "reacting_bonds": ["C–O 1.16 Å, order 2.11"], "charges_e": ["C +0.35"], "dipole_D": 0.0, "symmetry_number": 2}}, "reaction_enthalpy_at_298_K_kJ_mol": {"ωB97M-V": 23.4, "PW6B95-D3(BJ)": 24.2, "PBE0-D3(BJ)": 11.2, "r²SCAN-D4": 52.0, "CCSD(T)": 69.0, "range": "57.8 kJ/mol, 161% of their mean size", "signs": "agree"}, "of_which_zero_point_kJ_mol": 6.5, "reaction_entropy_at_298_K_J_mol_K": 15.0, "ωB97M-V_reaction_free_energy_at_1_bar_kJ_mol": {"100 °C": 18.0, "200 °C": 17.0, "300 °C": 16.1, "400 °C": 15.4}, "paths": [{"whole_spin": "singlet", "tries": 216, "path": "The lowest found. A lower one may exist.", "stages": [{"saddle_between": "the reactants' complex and the products' complex, by descents in DFT", "imaginary_mode_cm-1": "578i", "enthalpy_over_the_free_reactants_at_298_K_kJ_mol": {"ωB97M-V": 129.5, "PW6B95-D3(BJ)": 112.5, "PBE0-D3(BJ)": 96.6, "r²SCAN-D4": 90.8, "CCSD(T)": 134.8, "range": "44.0 kJ/mol, 39% of their mean size", "signs": "agree"}, "of_which_zero_point_kJ_mol": 5.5, "entropy_at_298_K_J_mol_K": -149.8, "parting": ["Mo–O 1.80 Å, order 1.29"], "forming": ["C–O 1.67 Å, order 0.44"], "other_bonds_between_the_two": ["Mo–C 2.06 Å, order 0.68"], "charge_on_the_first_reactants_atoms_e": -0.02, "structure_Å": "Mo 0.00 0.00 0.00; Br -2.26 0.66 0.45; Br -0.47 -0.53 -2.33; O 1.01 1.30 -0.03; O 0.47 -1.02 1.41; C 1.19 -1.68 0.06; O 1.85 -2.63 0.09"}], "lowest_complexes_found": [{"what": "the products' complex", "enthalpy_over_the_free_reactants_at_298_K_kJ_mol": {"ωB97M-V": 37.3, "PW6B95-D3(BJ)": 39.6, "PBE0-D3(BJ)": 28.3, "r²SCAN-D4": 67.4, "range": "39.1 kJ/mol, 91% of their mean size", "signs": "agree"}, "entropy_at_298_K_J_mol_K": -111.5, "parting": ["Mo–O 2.40 Å, order 0.14"], "forming": ["C–O 1.18 Å, order 1.78"], "other_bonds_between_the_two": ["O–O 2.32 Å, order 0.21"], "charge_on_the_first_reactants_atoms_e": -0.28, "spin_on_them": 0.0}]}, {"whole_spin": "triplet", "tries": 336, "path": "The lowest found. A lower one may exist.", "stages": [{"saddle_between": "the reactants' complex and the products' complex, by descents in DFT", "imaginary_mode_cm-1": "465i", "enthalpy_over_the_free_reactants_at_298_K_kJ_mol": {"ωB97M-V": 242.4, "PW6B95-D3(BJ)": 233.5, "PBE0-D3(BJ)": 223.6, "r²SCAN-D4": 231.2, "CCSD(T)": 274.0, "range": "50.4 kJ/mol, 21% of their mean size", "signs": "agree"}, "of_which_zero_point_kJ_mol": 1.0, "entropy_at_298_K_J_mol_K": -126.8, "parting": ["Mo–O 1.93 Å, order 0.84"], "forming": ["C–O 1.86 Å, order 0.32"], "other_bonds_between_the_two": ["Mo–C 2.25 Å, order 0.34"], "charge_on_the_first_reactants_atoms_e": -0.18, "spin_on_them": 1.76, "structure_Å": "Mo 0.00 0.00 0.00; Br -1.88 1.47 0.37; Br -0.72 -1.14 -2.00; O 1.57 0.61 -0.94; O 0.14 -1.15 1.16; C 1.45 1.58 0.65; O 2.21 2.37 0.94"}]}], "rates": {"whole_spin": "singlet", "°C": [100, 200, 300, 400], "log10_rate_constant_cm3_per_molecule_and_s": {"ωB97M-V": [-32.3, -28.4, -25.8, -23.9], "PW6B95-D3(BJ)": [-29.9, -26.5, -24.2, -22.6], "PBE0-D3(BJ)": [-27.7, -24.7, -22.8, -21.4], "r²SCAN-D4": [-26.9, -24.1, -22.2, -20.9], "CCSD(T)": [-33.0, -28.9, -26.2, -24.3], "range": [6.1, 4.8, 4.0, 3.4]}, "ωB97M-V_log10_chance_per_collision": [-22.9, -19.1, -16.5, -14.7], "ωB97M-V_limited_at_300_°C_by": "a saddle", "ωB97M-V_tunnelling_factor_at_the_highest_saddle": [1.2, 1.1, 1.1, 1.1]}, "doubts": ["Some of these results are doubtful; see the notes after them."], "notes_on_the_results": {"doubts": ["A complex mixes spins (⟨S²⟩ is 0.98 in ωB97M-V, for 0), so one determinant describes it poorly, and nothing was projected out.", "The rate is the singlet path's, which the products in their lowest spins can reach only by a change of spin. That crossing wasn't calculated, and can make it far slower, unless they can first form in that spin at little cost."]}, "run_times": ["search over shapes, conformers and spins, with the learned potential OrbMol-v2, 4 runs (2 to 5 atoms): 16 to 22 s each on 4 vCPUs (AMD EPYC).", "ωB97X-D3(BJ) relaxations and vibrations, and single points in four functionals, in PySCF (5 atoms): 280 s on 8 vCPUs (AMD EPYC).", "ωB97X-D3(BJ) relaxations and vibrations, and single points in four functionals, in PySCF, 2 runs (2 to 3 atoms): 20 to 24 s each on 4 vCPUs (AMD EPYC).", "ωB97X-D3(BJ) relaxations and vibrations, and single points in four functionals, in PySCF (4 atoms): 697 s on 16 vCPUs (AMD EPYC).", "search for a reaction's path, with the learned potential OrbMol-v2, 4 runs (7 atoms): 129 to 250 s each on 16 vCPUs (AMD EPYC, Intel Xeon).", "ωB97X-D3(BJ) saddle search and vibrations, and single points in four functionals, in PySCF, 2 runs (7 atoms): 1,527 to 2,955 s each on 8 vCPUs (AMD EPYC, Intel Xeon).", "ωB97X-D3(BJ) relaxation of a complex, its vibrations, and single points in four functionals, in PySCF (7 atoms): 1,887 s on 8 vCPUs (AMD EPYC).", "CCSD(T) in a triple-zeta basis, and MP2 in that and a quadruple-zeta one, in PySCF, 2 runs (4 to 7 atoms): 713 to 1,840 s each on 16 vCPUs (AMD EPYC).", "CCSD(T) in a triple-zeta basis, and MP2 in that and a quadruple-zeta one, in PySCF (7 atoms): 5,264 s on 32 vCPUs (AMD EPYC).", "CCSD(T) in a triple-zeta basis, and MP2 in that and a quadruple-zeta one, in PySCF (5 atoms): 796 s on 8 vCPUs (AMD EPYC).", "CCSD(T) in a triple-zeta basis, and MP2 in that and a quadruple-zeta one, in PySCF, 2 runs (2 to 3 atoms): 6 to 12 s each on 4 vCPUs (AMD EPYC)."]}